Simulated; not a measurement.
{"property": "nucleation of a metal on a surface: a small cluster, flat against heaped", "metal": "Bi", "atoms": 6, "substrate": "monolayer WS₂", "series": ["Bi clusters on monolayer WS₂, by the number of atoms", "Clusters of 6 atoms on monolayer WS₂, by the metal", "Clusters of 6 Bi atoms, by the substrate"], "slab": "It's one free-standing layer. Its cell has 48 atoms.", "method": "Plane-wave PAW DFT in our DFT code, with a dipole correction, a 2×2 k-mesh and 0.03 eV of Gaussian smearing, from which the energies are extrapolated to none. r²SCAN+rVV10 (cutoff 450 eV) chose the structures. PBEsol (420 eV) and rev-vdW-DF2 (420 eV) relaxed those again wherever they give a value, with no wider search. Each of these has its own lattice constant. HSE06+D3(BJ) (420 eV) gives single points on r²SCAN+rVV10's structures. In our DFT code each final energy had a search for lower electronic states with collinear spins, which doesn't try every magnetic order. There is no spin–orbit, zero-point or thermal term, and no vibrations were calculated. The free atom is in each method's lowest state, which needn't be the real atom's.", "search": "The learned potentials PET-MAD-S v1.6.0 and PET-OMat-S v1.0.0 (with D3) and a third one relaxed 530 random, grown and altered starts, and any that split or came within 4.3 Å of its periodic image was dropped. r²SCAN+rVV10 at 450 eV on a 1×1 k-mesh shifted off Γ began to relax 16 of their low structures, and went on with 6, of which 3 had the full settings. A potential also chose some of the relaxations' steps, but every structure here ends on DFT's own forces (at most 0.06 eV/Å, or 0.08 in the other relaxed methods).", "definitions": "A cluster is heaped if an atom sits on top of others, or stands over 1.2 Å above one and clearly further from the slab, so an upright one counts. Any other is called flat, and can be tilted, puckered or even three-dimensional. Either may be a saddle. One under which a bond of the slab has parted counts apart, as reacted. Reactions, alloying and defects weren't searched for. But for their difference, the energies are of the lower of flat and heaped, and a positive binding is a gain.", "known_errors": "This method missed our own marks against measurements. In r²SCAN+rVV10, dimers' binding on metals had a median error of 47% (0.09 eV; always guessing the measured median gives 34%), too strong in 6 of 14, with the right sign in 10 of 11 changes over 0.1 eV. Lone atoms' binding, nearly all on metals, had a median error of 26% (0.53 eV; always guessing the measured median gives 15%), too strong in 21 of 26, with the right sign in 48 of 62 changes over 0.1 eV. Whether the flat cluster of six is the lower gave the observed wetting in 50 of 59 pairs, and wrongly said 'wets' in 9 and 'does not wet' in 0, while guessing that metals alone are wetted gets 50. No nitride, silica or passivated face was among these. A search of twice the effort from another seed, on 25 random pairs of this sort, ended over 0.1 eV lower for 8 of 129 structures and as much higher for 1 (by at most 1.2 eV, or 11% of that one's binding against free atoms). It found 6 forms that the first hadn't, and missed 3. With a denser mesh (and a metal one layer thicker) or a wider sheet, the binding per atom of 12 clusters of four against free atoms moved by at most 0.09 eV (2%). Heaped less flat moved by at most 0.11 eV (10% of its mean size), but for one case whose new search missed the lowest heap, by 2.0 eV.", "doubts": ["Some of these results are doubtful; see the notes after them."], "energies_eV": {"heaped less flat, for the whole cluster (positive if flat is lower)": {"r²SCAN+rVV10": -2.09, "PBEsol": -2.28, "rev-vdW-DF2": -1.91, "HSE06+D3(BJ)": -1.97}, "binding per atom, against lone adatoms": {"r²SCAN+rVV10": 1.81, "PBEsol": 2.21, "rev-vdW-DF2": 2.04, "HSE06+D3(BJ)": 1.85}, "binding of the last atom, against a lone adatom": {"r²SCAN+rVV10": 2.22, "PBEsol": 2.71, "rev-vdW-DF2": 2.46}, "binding per atom, against free atoms": {"r²SCAN+rVV10": 2.09, "PBEsol": 2.44, "rev-vdW-DF2": 2.37, "HSE06+D3(BJ)": 2.37}, "binding against two clusters, of 4 and 2 atoms": {"r²SCAN+rVV10": 1.4, "PBEsol": 1.5, "rev-vdW-DF2": 1.23, "HSE06+D3(BJ)": 1.47}, "binding against two clusters, of 3 and 3 atoms": {"r²SCAN+rVV10": 2.41, "PBEsol": 2.75, "rev-vdW-DF2": 2.37}}, "agreement_on_the_sign": {"heaped less flat, for the whole cluster (positive if flat is lower)": "all 4 methods agree", "binding per atom, against lone adatoms": "all 4 methods agree"}, "structures_in_r²SCAN+rVV10": {"surface_cell_ang": [[12.68, 0.0], [6.34, 10.98]], "flat": {"shape": "planar", "raised_atoms": 0, "distances_between_neighbours_ang": [2.85, 2.86, 2.89, 2.91, 3.05, 3.06, 3.38], "each_atom's_nearest_in_the_slab_ang": ["S 3.55", "S 3.49", "S 3.49", "S 3.48", "S 3.58", "S 3.68"], "heights_over_the_clean_slab's_highest_atom_but_H_ang": [3.33, 3.45, 3.38, 3.42, 3.37, 3.47], "largest_move_of_a_slab_atom_but_H_ang": 0.01, "bader_charge_e": 0.36, "atoms'_Hirshfeld_moments_muB": [-0.5, 0.4, -0.5, -0.4, 0.5, 0.6], "moment_of_the_cell_muB": 0.0, "highest_filled_and_lowest_empty_level_on_the_mesh_from_the_vacuum_eV": [-4.55, -3.81], "binding_within_the_cluster_lifted_off_and_frozen_eV": 9.03, "binding_of_that_frozen_cluster_to_the_slab_eV": 1.42, "distance_to_its_periodic_image_ang": 4.4, "atoms_from_its_middle_ang": ["Bi 0.63 -4.60 -0.07", "Bi 2.79 -2.75 0.04", "Bi 0.12 -1.60 -0.03", "Bi -2.73 2.49 0.02", "Bi 0.07 1.78 -0.03", "Bi -0.89 4.68 0.07"], "nearest_slab_atoms_ang": ["S -3.09 2.99 -3.41", "S 3.26 -2.50 -3.40", "S 0.08 -2.50 -3.40", "S 1.67 -5.25 -3.40", "S 0.08 3.00 -3.40", "S -1.50 5.74 -3.41"]}, "heaped": {"shape": "three-dimensional", "raised_atoms": 2, "distances_between_neighbours_ang": [3.01, 3.01, 3.02, 3.02, 3.02, 3.02, 3.03, 3.05, 3.05], "each_atom's_nearest_in_the_slab_ang": ["S 6.12", "S 6.07", "S 3.67", "S 3.68", "S 3.67", "S 3.68"], "heights_over_the_clean_slab's_highest_atom_but_H_ang": [5.97, 5.95, 3.35, 3.33, 3.35, 3.33], "largest_move_of_a_slab_atom_but_H_ang": 0.01, "bader_charge_e": 0.22, "atoms'_Hirshfeld_moments_muB": [0.0, 0.0, 0.0, 0.0, 0.0, 0.0], "moment_of_the_cell_muB": 0.0, "highest_filled_and_lowest_empty_level_on_the_mesh_from_the_vacuum_eV": [-4.94, -3.5], "binding_within_the_cluster_lifted_off_and_frozen_eV": 11.56, "binding_of_that_frozen_cluster_to_the_slab_eV": 0.98, "distance_to_its_periodic_image_ang": 8.6, "atoms_from_its_middle_ang": ["Bi 1.30 -0.76 1.76", "Bi -1.32 0.77 1.74", "Bi 2.08 0.53 -0.86", "Bi -0.55 2.07 -0.88", "Bi 0.56 -2.07 -0.86", "Bi -2.07 -0.53 -0.88"], "nearest_slab_atoms_ang": ["S -0.75 -1.39 -4.22", "S 0.83 1.35 -4.22", "S -2.34 1.35 -4.22", "S 2.42 -1.40 -4.22", "S -0.76 4.10 -4.22", "S -3.93 -1.39 -4.22", "S 0.83 -4.14 -4.22", "S 4.00 1.35 -4.22"]}}, "states_in_HSE06+D3(BJ)": {"flat": {"moment_of_the_cell_muB": 0.0, "highest_filled_and_lowest_empty_level_on_the_mesh_from_the_vacuum_eV": [-4.6, -3.65]}, "heaped": {"moment_of_the_cell_muB": 0.0, "highest_filled_and_lowest_empty_level_on_the_mesh_from_the_vacuum_eV": [-5.09, -3.33]}, "clean slab": {"band_edges_from_the_vacuum_on_a_3x3_mesh_through_Gamma_eV": [-6.12, -3.79]}, "D3's_part_of_heaped_less_flat_which_can_jump_with_coordination_eV": 0.57}, "lone_adatom": {"binding_against_the_free_atom_eV": {"r²SCAN+rVV10": 0.28, "PBEsol": 0.23, "rev-vdW-DF2": 0.33, "HSE06+D3(BJ)": 0.52}, "in_r²SCAN+rVV10": {"each_atom's_nearest_in_the_slab_ang": ["S 3.62"], "heights_over_the_clean_slab's_highest_atom_but_H_ang": [3.13], "largest_move_of_a_slab_atom_but_H_ang": 0.0, "bader_charge_e": 0.1, "atoms'_Hirshfeld_moments_muB": [2.7], "moment_of_the_cell_muB": 3.0, "highest_filled_and_lowest_empty_level_on_the_mesh_from_the_vacuum_eV": [-5.27, -3.69]}}, "free_atom's_unpaired_electrons": {"r²SCAN+rVV10": 3.0, "PBEsol": 3.0, "rev-vdW-DF2": 3.0, "HSE06+D3(BJ)": 3.0, "r²SCAN+rVV10 in VASP": 3.0}, "clean_slab_in_r²SCAN+rVV10": {"band_edges_from_the_vacuum_on_a_3x3_mesh_through_Gamma_eV": [-5.95, -3.98]}, "other_runs": "Those of the lone adatom, the clean slab and the other references are in this pair's record of two atoms, and each smaller cluster's in its own.", "notes_on_the_results": {"doubts": ["The program questioned the state or energy of the flat cluster in r²SCAN+rVV10 (unconfirmed_state) and the flat cluster in HSE06+D3(BJ) (unconfirmed_state)."]}, "run_times": ["relaxations with a learned potential, and not DFT, 4 runs (54 atoms): 2 to 14 s each on one shared H100.", "search for a cluster's structures on the learned potential PET-MAD-S v1.6.0 (54 atoms): 553 s on 8 vCPUs (AMD EPYC).", "search for a cluster's structures on the learned potential PET-OMat-S v1.0.0 (54 atoms): 349 s on 8 vCPUs (AMD EPYC).", "r²SCAN+rVV10 points of a first look at a cluster, in our DFT code, 8 runs (54 atoms): 103 to 163 s each on 8 vCPUs (AMD EPYC, AMD EPYC 9755, Intel Xeon).", "r²SCAN+rVV10 points of a first look at a cluster (first steps chosen on PET-MAD-S v1.6.0, corrected to them), in our DFT code, 4 runs (54 atoms): 94 to 278 s each on 8 vCPUs (AMD EPYC, AMD EPYC 9755, Intel Xeon).", "r²SCAN+rVV10 points of a first look at a cluster (first steps chosen on PET-OMat-S v1.0.0, corrected to them), in our DFT code, 4 runs (54 atoms): 116 to 292 s each on 8 vCPUs (AMD EPYC 9755, Intel Xeon).", "r²SCAN+rVV10 points that relax a cluster (first steps chosen on PET-MAD-S v1.6.0, corrected to them), in our DFT code, 2 runs (54 atoms): 43 to 1,957 s each on 8 vCPUs (AMD EPYC 9755, Intel Xeon).", "r²SCAN+rVV10 points that relax a cluster, in our DFT code, 3 runs (54 atoms): 18 to 72 s each on 8 vCPUs (AMD EPYC, Intel Xeon).", "r²SCAN+rVV10 points that relax a cluster (first steps chosen on PET-OMat-S v1.0.0, corrected to them), in our DFT code (54 atoms): 785 s on 8 vCPUs (Intel Xeon).", "r²SCAN+rVV10 points that relax a cluster, with the search for lower states (first steps chosen on PET-OMat-S v1.0.0, corrected to them), in our DFT code (54 atoms): 1,742 s on 16 vCPUs (Intel Xeon 6975P-C).", "r²SCAN+rVV10 points that relax a cluster, with the search for lower states, in our DFT code (54 atoms): 317 s on 16 vCPUs (Intel Xeon).", "r²SCAN+rVV10 points that relax a cluster, with the search for lower states (first steps chosen on PET-MAD-S v1.6.0, corrected to them), in our DFT code (54 atoms): 314 s on 16 vCPUs (Intel Xeon).", "PBEsol points that relax a cluster, with the search for lower states (first steps chosen on PET-OMat-S v1.0.0, corrected to them), in our DFT code (54 atoms): 165 s on 16 vCPUs (AMD EPYC).", "rev-vdW-DF2 points that relax a cluster, with the search for lower states (first steps chosen on PET-OMat-S v1.0.0, corrected to them), in our DFT code (54 atoms): 329 s on 16 vCPUs (AMD EPYC 9755).", "HSE06+D3(BJ) single point of a cluster on its slab, with the search for lower states, in our DFT code, 2 runs (54 atoms): 915 to 2,377 s each on 32 vCPUs (Intel Xeon).", "r²SCAN+rVV10 single points of a cluster lifted off its slab, with the search for lower states, in our DFT code, 2 runs (6 atoms): 173 to 311 s each on 8 vCPUs (Intel Xeon).", "PBEsol points that relax a cluster, with the search for lower states, in our DFT code (54 atoms): 80 s on 16 vCPUs (Intel Xeon).", "rev-vdW-DF2 points that relax a cluster, with the search for lower states, in our DFT code (54 atoms): 255 s on 16 vCPUs (AMD EPYC)."]}